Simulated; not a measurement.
{"series": "Adsorption of compounds of Ta on amorphous Al₂O₃ with 7.2 F per nm²", "what_changes": "the ligands", "about": "These values are gathered from the members' own records, and the series may have further members that aren't given here. A pair of members is compared in the methods that have both. The methods disagree on it if two put it in opposite orders, each by more than any stated margin, and it's otherwise too close to tell if one is within that margin. Signs are counted likewise. A percentage is null where the mean size is within the margin. Agreement between methods doesn't show that they're right.", "quantities": [{"quantity": "adsorption energy, in eV", "methods_and_checks": ["Plane-wave PAW DFT, with one adsorbate in a periodic slab's cell. A learned potential proposed the poses, r²SCAN+rVV10 relaxed the best, and the other functionals took its lowest structure, which they relaxed again on metals and left as it was elsewhere, so another form may be lower in them. Each value is for the lowest structure found in which the adsorbate stays whole, counted from the clean slab and the free adsorbate, and is negative for binding. A member that reacted in every start, or in effect in its lowest structure, is missing. Reactions weren't searched for and no barrier was calculated, so a member with no remark on a lower product may be only metastable too. Members can also differ in their cell, as each one's coverage shows, and unlike surfaces in their slab's thickness and in how fully they're ended."], "members": [{"member": "TaCl5", "note": "0.9 per nm²; Ta bonded to the surface's O at 1.86 Å, with 2 Al–O and 1 Al–F bonds of the slab opened, reaching below the outermost atoms; counted from a metastable form of the clean slab; its class is unchecked against measurements", "r²SCAN+rVV10": -1.49, "rev-vdW-DF2": -1.28, "RPBE-D3": -1.31, "HSE06-D3": -1.67, "ωB97M-V": -1.58}, {"member": "Ta(NMe2)5", "note": "0.5 per nm²; N bonded to the surface's Al at 1.88 Å, with 1 Ta–N bond much stretched, with 1 Al–F and 1 Al–O bonds of the slab opened; counted from a metastable form of the clean slab; its class is unchecked against measurements; its own record has a doubt", "r²SCAN+rVV10": -2.13, "rev-vdW-DF2": -1.78, "RPBE-D3": -1.65, "HSE06-D3": -2.17, "ωB97M-V": -2.28}, {"member": "Ta(NtBu)(NEt2)3", "note": "0.5 per nm²; N bonded to the surface's Al at 1.89 Å, with 2 Al–F and 1 Al–O bonds of the slab opened; counted from a metastable form of the clean slab; its class is unchecked against measurements", "r²SCAN+rVV10": -2.33, "rev-vdW-DF2": -1.94, "RPBE-D3": -1.9, "HSE06-D3": -2.39, "ωB97M-V": -2.44}], "agreement": {"margin": 0.05, "all methods": {"on_each_member's_sign": {"agree": 3, "disagree": 0}, "on_each_pair's_order": {"agree": 3, "disagree": 0}}, "rev-vdW-DF2 against r²SCAN+rVV10": {"on_each_member's_sign": {"agree": 3, "disagree": 0}, "on_each_pair's_order": {"agree": 3, "disagree": 0}, "mean_difference": 0.317, "mean_absolute_difference_as_percent_of_the_mean_size": 16.0, "mean_absolute_difference_in_changes_between_members_as_percent_of_their_mean_size": 21.4}, "RPBE-D3 against r²SCAN+rVV10": {"on_each_member's_sign": {"agree": 3, "disagree": 0}, "on_each_pair's_order": {"agree": 3, "disagree": 0}, "mean_difference": 0.363, "mean_absolute_difference_as_percent_of_the_mean_size": 18.3, "mean_absolute_difference_in_changes_between_members_as_percent_of_their_mean_size": 35.7}, "HSE06-D3 against r²SCAN+rVV10": {"on_each_member's_sign": {"agree": 3, "disagree": 0}, "on_each_pair's_order": {"agree": 3, "disagree": 0}, "mean_difference": -0.0933, "mean_absolute_difference_as_percent_of_the_mean_size": 4.7, "mean_absolute_difference_in_changes_between_members_as_percent_of_their_mean_size": 16.7}, "ωB97M-V against r²SCAN+rVV10": {"on_each_member's_sign": {"agree": 3, "disagree": 0}, "on_each_pair's_order": {"agree": 3, "disagree": 0}, "mean_difference": -0.117, "mean_absolute_difference_as_percent_of_the_mean_size": 5.9, "mean_absolute_difference_in_changes_between_members_as_percent_of_their_mean_size": 7.1}}}]}